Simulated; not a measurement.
{"formula": "YMn2B2", "space_group": "C2/c", "property": "magnetocrystalline anisotropy and orbital moments", "method": {"name": "r²SCAN with spin–orbit coupling, in the projected form, by second variation, summed by tetrahedra, without the spins' canting", "program": "dft", "known_error": "On 20 ferromagnetic metals in our tests, given their measured structures and orders, it had the measured easy direction for 16 and the anisotropy constant within a factor of two for 10, but another order can reverse its sign. r²SCAN has no unique form for spins that can tilt. On 60 random magnets with small cells, in the DFT code but with smearing, older PAW data and coarser k-meshes, the spin–orbit part in its multicollinear form, which we trust less, differed from the projected form's by a median of 21%, and had the other sign for 6."}, "notes": ["The anisotropy field is 2K/M, the magnetic hardness is √(K/μ₀M²), and the bound on the energy product is for a coercivity as large as that field.", "The anisotropy is for 0 K, and includes the dipolar energy. We haven't tested the orbital moments against measurements.", "The remaining notes are on the crystal's structure and ground state.", "r²SCAN can give a metal moments that are too large, or that the real one lacks, and can choose the wrong order."], "caution": "The crystal's structure or ground state is in some doubt; see the notes after the results.", "structure": {"cell": {"a": 8.523, "b": 5.352, "c": 7.164, "beta": 125.72}, "sites": [["Y", "4e", 0, 0.1023, 0.25], ["Mn", "8f", 0.1289, 0.4078, 0.7034], ["B", "8f", 0.1671, 0.32, 0.0175]], "relaxed_in": "r²SCAN", "starting_structure": "a guess, made by putting other elements into another crystal's structure, and relaxing or resizing it with learned potentials"}, "values": {"anisotropy_constant_MJ_per_m3": 0.14, "anisotropy_energy_meV_per_magnetic_atom": 0.029, "easy_axis": "b", "hard_axis": "[203]", "direction_is_clear_of_the_k_point_error": true, "anisotropy_field_T": 0.38, "magnetic_hardness_parameter": 0.46, "bound_on_the_energy_product_kJ_per_m3": 159, "spin_magnetisation_T": 0.91, "orbital_moments_μB": {"spins along b": {"Mn": 0.013}, "spins along [1 0 −0.47]": {"Mn": 0.01}}}, "ground_state": {"method": "r²SCAN", "program": "dft", "energy_above_hull_meV_per_atom": 102, "magnetic_order": "ferromagnetic"}, "notes_on_the_results": {"notes": ["Spin–orbit coupling is added to the collinear state by second variation. In r²SCAN the spin moments within atomic spheres are Y −0.04, Mn 2.49, B −0.10 μB.", "The easiest direction is b. Spins along [1 0 −0.47] cost 0.0287 meV per magnetic atom more, and along [203], the hardest, 0.2146. The barrier between the first two is K = 0.139 MJ/m³, to within about 0.016 from the k-points and how they are summed.", "In meV per magnetic atom, the energy along [1 0 −0.47] less that along b is made of +0.049 from spin–orbit coupling in second variation with smearing, −0.007 from removing the smearing and −0.014 from the dipolar fields between the atoms (without a sample's shape). Half the change in each element's spin–orbit energy is Y −0.013, Mn +0.061, B +0.000. That splits what two elements cause together equally between them, and would add up to the first part if second order were exact.", "Orbital moments are means over a site's atoms, projected on orthogonalised (Löwdin) atomic orbitals, in second variation, and positive where parallel to the atom's spin.", "The dipolar part is summed over the spin density of the run without spin–orbit coupling. It leaves out each atom's field on itself, taking an atom to be all the points that lie nearest to it. With touching spheres as the atoms, it would be −0.013 meV per magnetic atom, in place of −0.014.", "In its projected form, r²SCAN sees the spin density only along the direction that is being tested, so a tilt of the spins away from that direction has no exchange field. Symmetry lets the spins cant when they lie along some of these directions. The projected form leaves out the energy of that canting, which can exceed the whole anisotropy, and reverse its sign.", "The finest k-mesh has 2,400 points. The directions' energies are summed on it by tetrahedra, which have no smearing but converge more slowly with the k-mesh. The density, the spin and orbital moments and the elements' shares have a Gaussian smearing of 0.1 eV. The PAW data and the cutoff, of 528 eV, are the defaults of the DFT code.", "The remaining notes are on the crystal's structure and ground state.", "Another structure of this formula, one built by analogy with a form of YFe₂B₂, in space group I4/mmm, lies 24 meV per atom below the crystal."]}, "run_times": {"this_property": ["r²SCAN single point (10 atoms, 300 k-points, spin-polarised): 52 s on 4 vCPUs (Intel Xeon).", "NumPy and SciPy, dipolar sum over the spin density: 8 s on 4 vCPUs (Intel Xeon).", "r²SCAN single point with force-theorem magnetic anisotropy, continued from the converged state (10 atoms, 300 k-points, 2,400-point k-mesh for the non-self-consistent bands, spin-polarised): 10 min on 4 vCPUs (Intel Xeon).", "Together these used 44 vCPU-minutes."]}}